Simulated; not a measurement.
{"property": "nucleation of a metal on a surface: a small cluster, flat against heaped", "metal": "Ta", "atoms": 3, "substrate": "β-Si₃N₄(10-10) with 4.5 NH₂ and 4.5 NH per nm²", "series": ["Ta clusters on β-Si₃N₄(10-10) with 4.5 NH₂ and 4.5 NH per nm², by the number of atoms", "Clusters of 3 atoms on β-Si₃N₄(10-10) with 4.5 NH₂ and 4.5 NH per nm², by the metal", "Clusters of 3 Ta atoms, by the substrate"], "slab": "The slab was cut from the bulk crystal, with six planes of Si. Its lowest layers are held at the bulk's places, and their cut bonds are capped with H. Its top was annealed with the learned potential PET-MAD-S 1.6, and r²SCAN+rVV10 then chose among several forms. Its cell has 120 atoms.", "method": "Plane-wave PAW DFT, with a dipole correction, a 2×2 k-mesh and 0.03 eV of Gaussian smearing, from which the energies are extrapolated to none. r²SCAN+rVV10 (cutoff 510 eV) chose the structures. PBEsol (510 eV) and rev-vdW-DF2 (510 eV) relaxed those again wherever they give a value, with no wider search. All are on r²SCAN+rVV10's lattice. In the DFT code each final energy had a search for lower electronic states with collinear spins, which doesn't try every magnetic order. There is no spin–orbit, zero-point or thermal term, and no vibrations were calculated. The free atom is in each method's lowest state, which needn't be the real atom's.", "search": "The learned potentials PET-MAD-S v1.6.0 and PET-OMat-S v1.0.0 (with D3) and a third one relaxed 390 random, grown and altered starts, and any that split or came within 4.3 Å of its periodic image was dropped. r²SCAN+rVV10 at 450 eV on a 1×1 k-mesh shifted off Γ began to relax 20 of their low structures, and went on with 8, of which 5 had the full settings. A potential also chose some of the relaxations' steps, but every structure here ends on DFT's own forces (at most 0.06 eV/Å, or 0.08 in the other relaxed methods).", "definitions": "A cluster is heaped if an atom sits on top of others, or stands over 1.2 Å above one and clearly further from the slab, so an upright one counts. Any other is called flat, and can be tilted, puckered or even three-dimensional. Either may be a saddle. One under which a bond of the slab has parted counts apart, as reacted. Reactions, alloying and defects weren't searched for. But for their difference, the energies are of the lower of flat and heaped, and a positive binding is a gain.", "known_errors": "This method missed our own marks against measurements. In r²SCAN+rVV10, dimers' binding on metals had a median error of 47% (0.09 eV; always guessing the measured median gives 34%), too strong in 6 of 14, with the right sign in 10 of 11 changes over 0.1 eV. Lone atoms' binding, nearly all on metals, had a median error of 26% (0.53 eV; always guessing the measured median gives 15%), too strong in 21 of 26, with the right sign in 48 of 62 changes over 0.1 eV. Whether the flat cluster of six is the lower gave the observed wetting in 50 of 59 pairs, and wrongly said 'wets' in 9 and 'does not wet' in 0, while guessing that metals alone are wetted gets 50. No nitride, silica or passivated face was among these. A search of twice the effort from another seed, on 25 random pairs of this sort, ended over 0.1 eV lower for 8 of 129 structures and as much higher for 1 (by at most 1.2 eV, or 11% of that one's binding against free atoms). It found 6 forms that the first hadn't, and missed 3. With a denser mesh (and a metal one layer thicker) or a wider sheet, the binding per atom of 12 clusters of four against free atoms moved by at most 0.09 eV (2%). Heaped less flat moved by at most 0.11 eV (10% of its mean size), but for one case whose new search missed the lowest heap, by 2.0 eV.", "doubts": ["Some of these results are doubtful; see the notes after them."], "note": "Its flat form's atoms differ in height by 1.6 Å, so that form isn't a level layer.", "energies_eV": {"heaped less flat, for the whole cluster (positive if flat is lower)": {"r²SCAN+rVV10": 0.79, "PBEsol": 1.13, "rev-vdW-DF2": 0.9}, "binding per atom, against lone adatoms": {"r²SCAN+rVV10": 2.56, "PBEsol": 3.19, "rev-vdW-DF2": 2.85}, "binding of the last atom, against a lone adatom": {"r²SCAN+rVV10": 4.58, "PBEsol": 5.4, "rev-vdW-DF2": 4.88}, "energy per atom over the bulk metal": {"r²SCAN+rVV10": 3.83, "PBEsol": 3.71, "rev-vdW-DF2": 3.59}, "binding per atom, against free atoms": {"r²SCAN+rVV10": 4.47, "PBEsol": 5.22, "rev-vdW-DF2": 4.67}}, "agreement_on_the_sign": {"heaped less flat, for the whole cluster (positive if flat is lower)": "all 3 methods agree", "binding per atom, against lone adatoms": "all 3 methods agree"}, "reacted_over_the_lowest_intact_in_r²SCAN+rVV10_eV": -1.73, "structures_in_r²SCAN+rVV10": {"surface_cell_ang": [[11.56, 0.0], [-1.57, 11.45]], "flat": {"shape": "planar", "raised_atoms": 0, "distances_between_neighbours_ang": [2.45, 2.5, 2.51], "each_atom's_nearest_in_the_slab_ang": ["N 2.18, N 2.49", "N 2.20", "N 2.24"], "heights_over_the_clean_slab's_highest_atom_but_H_ang": [1.13, 1.03, -0.43], "largest_move_of_a_slab_atom_but_H_ang": 1.57, "bader_charge_e": 1.02, "atoms'_Hirshfeld_moments_muB": [0.4, 0.1, 0.3], "moment_of_the_cell_muB": 1.0, "highest_filled_and_lowest_empty_level_on_the_mesh_from_the_vacuum_eV": [-2.95, -2.21], "binding_within_the_cluster_lifted_off_and_frozen_eV": 9.27, "binding_of_that_frozen_cluster_to_the_slab_eV": 4.14, "distance_to_its_periodic_image_ang": 9.1, "atoms_from_its_middle_ang": ["Ta 1.34 0.18 0.55", "Ta -1.10 0.80 0.46", "Ta -0.24 -0.98 -1.01"], "nearest_slab_atoms_ang": ["N 2.10 1.92 -0.50", "N -1.09 2.76 -0.53", "N 0.13 -0.21 -3.08", "N 3.22 -1.06 -0.51", "H 2.64 -1.86 -0.24", "Si 1.25 1.01 -1.96", "N -0.32 -2.98 -2.79", "H -1.98 3.24 -0.28", "H -0.35 3.34 -0.13", "H -2.83 -0.99 -1.85", "H 3.11 1.96 -0.64", "Si 0.71 -1.76 -3.52", "H 1.79 2.84 -0.22", "H 0.27 -3.59 -2.22", "N -2.55 -1.08 -2.83", "Si -1.52 0.15 -3.47", "H 4.12 -1.13 -0.04"]}, "heaped": {"shape": "planar", "raised_atoms": 1, "distances_between_neighbours_ang": [2.41, 2.43, 2.64], "each_atom's_nearest_in_the_slab_ang": ["H 2.86, H 3.24", "N 2.39", "N 2.26, H 2.35, N 2.40, H 2.41"], "heights_over_the_clean_slab's_highest_atom_but_H_ang": [1.49, 0.8, -0.29], "largest_move_of_a_slab_atom_but_H_ang": 0.71, "bader_charge_e": 0.29, "atoms'_Hirshfeld_moments_muB": [0.6, 1.1, 0.8], "moment_of_the_cell_muB": 3.0, "highest_filled_and_lowest_empty_level_on_the_mesh_from_the_vacuum_eV": [-3.01, -2.2], "binding_within_the_cluster_lifted_off_and_frozen_eV": 9.03, "binding_of_that_frozen_cluster_to_the_slab_eV": 3.6, "distance_to_its_periodic_image_ang": 9.3, "atoms_from_its_middle_ang": ["Ta 0.80 -0.71 0.82", "Ta 0.02 1.48 0.13", "Ta -0.82 -0.78 -0.96"], "nearest_slab_atoms_ang": ["N 0.34 -0.69 -2.90", "H 0.99 -1.30 -2.36", "N 1.64 3.06 -0.63", "N -2.80 -2.09 -0.67", "H -1.86 1.17 -1.92", "H 1.29 3.92 -0.22", "H 2.52 2.79 -0.19", "N -1.48 -2.75 -2.89", "H -2.51 -2.95 -0.20", "H 3.02 0.71 -0.29", "N -1.84 1.24 -2.97", "H -3.61 -1.70 -0.20", "H -1.08 4.34 -0.27", "Si -3.09 -2.35 -2.38", "H -0.62 -3.80 -0.11", "Si -0.59 -1.73 -3.97"]}, "reacted": {"shape": "planar", "distances_between_neighbours_ang": [2.47, 2.51, 2.51], "each_atom's_nearest_in_the_slab_ang": ["N 2.43, N 2.44, H 2.47, N 2.50, H 2.52", "H 1.92, N 2.19, N 2.36", "H 1.92, N 2.19, N 2.35"], "heights_over_the_clean_slab's_highest_atom_but_H_ang": [-0.47, 1.05, 1.05], "slab_bonds_parted": {"H–N": 1}, "largest_move_of_a_slab_atom_but_H_ang": 0.33, "bader_charge_e": 1.5, "atoms'_Hirshfeld_moments_muB": [0.5, 0.1, 0.1], "moment_of_the_cell_muB": 1.0, "highest_filled_and_lowest_empty_level_on_the_mesh_from_the_vacuum_eV": [-2.75, -2.07], "distance_to_its_periodic_image_ang": 9.7, "atoms_from_its_middle_ang": ["Ta -0.68 -0.79 -1.01", "Ta -0.59 1.21 0.50", "Ta 1.27 -0.42 0.51"], "nearest_slab_atoms_ang": ["H 0.09 0.11 1.93", "N 1.36 1.56 -0.43", "N 3.39 -0.46 -0.51", "N -0.87 3.32 -0.51", "N -2.31 -0.44 -2.79", "N -0.10 -2.36 -2.78", "H -2.85 -0.10 -1.98", "N 0.36 0.40 -2.95", "H 0.34 -2.87 -2.01", "H 3.81 0.35 -0.04", "H -0.10 3.81 -0.07", "H 1.97 2.25 0.01", "H 3.95 -1.27 -0.21", "H -1.72 3.81 -0.20", "Si -1.27 0.80 -3.44", "Si 0.97 -1.16 -3.44", "Si 1.40 1.59 -2.14"]}}, "lone_adatom": {"binding_against_the_free_atom_eV": {"r²SCAN+rVV10": 1.91, "PBEsol": 2.03, "rev-vdW-DF2": 1.82}, "in_r²SCAN+rVV10": {"each_atom's_nearest_in_the_slab_ang": ["N 2.28, N 2.30"], "heights_over_the_clean_slab's_highest_atom_but_H_ang": [0.76], "largest_move_of_a_slab_atom_but_H_ang": 0.24, "bader_charge_e": 0.08, "atoms'_Hirshfeld_moments_muB": [2.7], "moment_of_the_cell_muB": 3.0, "highest_filled_and_lowest_empty_level_on_the_mesh_from_the_vacuum_eV": [-2.87, -1.72]}}, "free_atom's_unpaired_electrons": {"r²SCAN+rVV10": 3.0, "PBEsol": 3.0, "rev-vdW-DF2": 3.0, "HSE06+D3(BJ)": 3.0}, "bulk_metal_cohesive_energy_eV": {"r²SCAN+rVV10": 8.3, "PBEsol": 8.93, "rev-vdW-DF2": 8.26}, "clean_slab_in_r²SCAN+rVV10": {"band_edges_from_the_vacuum_on_a_2x2_mesh_through_Gamma_eV": [-4.8, -0.71]}, "other_runs": "Those of the lone adatom, the clean slab and the other references are in this pair's record of two atoms, and each smaller cluster's in its own.", "notes_on_the_results": {"doubts": ["Under the flat cluster of 2, a slab atom over 4.5 Å away moved by 1.4 Å, so its energy may include a change of the surface itself.", "Under the heaped cluster of 2, a slab atom over 4.5 Å away moved by 1.3 Å, so its energy may include a change of the surface itself.", "Under the heaped cluster, a slab atom over 4.5 Å away moved by 1.1 Å, so its energy may include a change of the surface itself.", "With 2 and 3 Ta a reacted structure lies lower in r²SCAN+rVV10, so the intact ones that the energies use are only metastable."]}, "run_times": ["relaxations with a learned potential, and not DFT, 4 runs (123 atoms): 1 to 23 s each on one shared H100.", "search for a cluster's structures on the learned potential PET-MAD-S v1.6.0 (123 atoms): 1,230 s on 8 vCPUs (AMD EPYC).", "search for a cluster's structures on the learned potential PET-OMat-S v1.0.0 (123 atoms): 971 s on 8 vCPUs (AMD EPYC).", "r²SCAN+rVV10 points of a first look at a cluster, in the DFT code, 12 runs (123 atoms): 15 to 21 s each on one H100.", "r²SCAN+rVV10 points of a first look at a cluster (first steps chosen on PET-MAD-S v1.6.0, corrected to them), in the DFT code, 3 runs (123 atoms): 25 to 32 s each on one H100.", "r²SCAN+rVV10 points of a first look at a cluster (first steps chosen on PET-OMat-S v1.0.0, corrected to them), in the DFT code, 5 runs (123 atoms): 22 to 31 s each on one H100.", "r²SCAN+rVV10 points that relax a cluster (first steps chosen on PET-MAD-S v1.6.0, corrected to them), in the DFT code (123 atoms): 28 s on one H100.", "r²SCAN+rVV10 points that relax a cluster (first steps chosen on PET-OMat-S v1.0.0, corrected to them), in the DFT code, 4 runs (123 atoms): 22 to 51 s each on one H100.", "r²SCAN+rVV10 points that relax a cluster, in the DFT code, 3 runs (123 atoms): 25 to 30 s each on one H100.", "r²SCAN+rVV10 points that relax a cluster, with the search for lower states (first steps chosen on PET-OMat-S v1.0.0, corrected to them), in the DFT code, 2 runs (123 atoms): 29 to 39 s each on one H100.", "r²SCAN+rVV10 points that relax a cluster, with the search for lower states (first steps chosen on PET-MAD-S v1.6.0, corrected to them), in the DFT code (123 atoms): 51 s on one H100.", "r²SCAN+rVV10 points that relax a cluster, with the search for lower states, in the DFT code, 2 runs (123 atoms): 39 to 51 s each on one H100.", "PBEsol points that relax a cluster, with the search for lower states (first steps chosen on PET-OMat-S v1.0.0, corrected to them), in the DFT code (123 atoms): 51 s on one H100.", "rev-vdW-DF2 points that relax a cluster, with the search for lower states (first steps chosen on PET-OMat-S v1.0.0, corrected to them), in the DFT code (123 atoms): 33 s on one H100.", "r²SCAN+rVV10 single points of a cluster lifted off its slab, with the search for lower states, in the DFT code, 2 runs (3 atoms): 11 to 19 s each on one H100.", "PBEsol points that relax a cluster, with the search for lower states, in the DFT code (123 atoms): 40 s on one H100.", "rev-vdW-DF2 points that relax a cluster, with the search for lower states, in the DFT code (123 atoms): 39 s on one H100."]}